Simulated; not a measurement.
{"film": "amorphous In–Ga–Zn oxide (In:Ga:Zn = 4:2:3)", "defect": "an added O₂ molecule", "series": "O₂ molecules in amorphous In–Ga–Zn oxide (In:Ga:Zn = 4:2:3), from site to site", "method": "Plane-wave PAW DFT in our DFT code, at the one k-point (¼, ¼, ¼) and at the film's own fixed lattice. r²SCAN found the structures, with the middle of a smooth cutoff at 330 eV in the searches and then at 540 eV. HSE06, DD-PBE0 and HISS are single points at those structures, at 510 eV. DD-PBE0 has 1/ε∞ = 0.267 of exact exchange, by the film's calculated ε∞, and HISS is a double range-separated hybrid. An even number of electrons was relaxed without spin, and then tested for a lower magnetic state in r²SCAN, but not in the hybrids. \"HSE06, relaxed\" is no single point, but has each structure converged again in HSE06. At each charge DFT relaxed starting structures about the site. Where a first round of those gave a form of the wanted sort, with an even number of electrons, a learned potential proposed more. The lowest form of that sort was taken, which needn't be the lowest in the cell. Where hops were searched, it then settled, step by step, into any lower minimum that it reaches with its charge kept, either over less than 0.2 eV or, if that minimum is no hop away, by a way no higher than its lowest hop. The film wasn't annealed about it. The two added O stay bonded: as a molecule at 0, a superoxide at −1 and a peroxide at −2. Unlike other even forms, the molecule was relaxed with spin, as a triplet, and has to keep at least 1.4 of its spin of 2 on its own atoms. Two separate added O may lie lower, and so may the charge −4, as two oxide ions. The first starts lay within about 3.5 Å of the chosen O, and were followed wherever they relaxed to. No dispersion correction was added, which would lower a molecule's energy in the film. Its turning and rattling are treated as harmonic vibrations, which is crude in a wide void. A hop moves the defect by over 1.5 Å, or changes which anions are bonded to each other. It keeps its charge all the way, and in r²SCAN has a barrier back of at least 0.15 eV. Ways on which the charge leaves for a band weren't aimed at, and don't count. A hop may only cross the void that it's in, and leaving that can take several times as much, so the lowest doesn't show how mobile it is. It starts beside its cell's widest void, so the barriers to leaving that are probably higher than those between narrower places. Only the triplet's moves to other voids were aimed at, and at most sites only to those in which the molecule has at least 1.6 of its spin. That shuts out narrow voids, and any where it shares its spin with the film's O. A way counts if it keeps 1.4 at every minimum, though it may have less at a saddle. Splitting, or bonding to the film's O as a singlet, may be easier. A hop's barrier is r²SCAN's highest saddle over the start, with no zero-point energy or correction for images. Where it has several, those within 0.1 eV of that one were tested too, and some lower ones, as where its prefactor is large. Its rate adds the waiting time over any of them that lengthens the wait by a quarter or more in some method. An untested one may still be the slowest. A rate is along that one way, and counts no time in any minimum but the start. A hop's end may fall further. A single hop may be undone, so these aren't the activation energies of diffusion. Climbing-image nudged elastic bands (NEBs) ran towards the likeliest neighbouring minima. A saddle was sought at each hump, and any that converged was relaxed down both sides, until saddles, or NEBs with no hump, joined the two ends, or a few rounds had run. The lowest hops found are given, with each sort of end in turn. Rates are from harmonic transition-state theory with quantum modes and no thermal expansion, times Skodje and Truhlar's tunnelling factor for a parabolic barrier. A prefactor is one saddle's rate divided by exp(−barrier/kT), so it includes the zero-point energy, which the barrier leaves out. Every method's rate has r²SCAN's prefactor, in which any other mode within 15 cm⁻¹ of zero counts as 15. The modes are the whole cell's, at the lower cutoff. Structures and charges are r²SCAN's. A way that was still unjoined after a few rounds of NEBs was dropped, unless those put it under every joined hop, in which case more were run. In, Ga and Zn count as bonded to O, F or N within 2.65, 2.35 and 2.5 Å, and to Cl within 0.35 more. Two anions are bonded within 2.1 Å, or 2.3 with Cl. A metal's count of O leaves out an added O₂. Its bond to O is broken or made if it passes that length by 0.15 Å on both sides.", "film's_making": "The film is modelled by 6 cubic, periodic and stoichiometric cells of 168 atoms, with no surface and no hydrogen of their own. A learned potential cooled each from a melt, at 10 K/ps from 1,900 to 700 K, at no pressure. 2 more of this film's cells were dropped for beginning to crystallise. r²SCAN relaxed the cells to zero pressure, though a cube keeps a shear stress of about 1 GPa, and aged them: it put a vacancy (neutral, and +2) or a proton at each O, or a hydride beside each metal atom, relaxed, undid that and relaxed again, and kept any form that was over 0.04 eV lower with no O–O or metal–metal bond. A wider search can still find lower ones. A sputtered or ALD film isn't made so, and its structure may differ.", "known_errors": "At 14 sites of seven such defects in two compositions, r²SCAN's search was repeated with about twice the starts and paths. Two, of F and Cl in an O's place, found lower starts and hadn't ended. Of the others' 14 lowest barriers, eight stayed within 0.05 eV, and six fell, by 3 to 23%, so a lower hop is often missed. Converged again in cells four times as large, in r²SCAN at the lower cutoff, 13 barriers moved by 0.06 eV (root mean square; 4% of their mean), and one of them by about 20%. Another, which moves 26 atoms, didn't converge there. At the same structures, 94 r²SCAN barriers, none of them O₂'s, differed in VASP by 0.05 eV (root mean square; 4% of their mean), and the oxide ion's by 9%. Against the RPA at the same structures, 131 barriers of F, Cl, N₂ and the oxide ion differed by 8% in r²SCAN, 4% in HSE06, 5% in DD-PBE0 and 14% in HISS (root mean squares, over their mean of 1.3 eV). These defects' prefactors weren't tested, and nor was the harmonic approximation.", "lab_check": "We know of no measured barrier or rate that is surely this defect's, so these values are unchecked.", "cell": {"atoms": "In32 Ga16 Zn24 O96", "side_Å": 12.91, "film's_density_g/cm³": 6.04}, "site": "cell 5, site 77, an O that was chosen beside its cell's widest void", "charges": [{"charge": "0", "start": {"it_is": "a triplet O₂ molecule", "bonds": ["O–O at 1.216 Å"], "its_anions": [{"atom": "O", "its_metals_(and_how_many_O_each_has)": "Zn at 2.35 Å (4 O)", "Bader_charge_e": -0.12, "spin": 0.84}, {"atom": "O", "its_metals_(and_how_many_O_each_has)": "Zn at 2.41 Å (5 O)", "Bader_charge_e": -0.07, "spin": 0.86}]}, "other_charges'_lowest_forms,_with_electrons_at_the_conduction_edge": {"−1": {"away_Å": 0.4, "over_this_start,_with_that_move_but_no_barrier_eV": {"r²SCAN": -0.2, "HSE06": -0.46, "DD-PBE0": -0.83, "HISS": -0.93, "HSE06, relaxed": -0.47}}, "−2": {"away_Å": 4.8, "over_this_start,_with_that_move_but_no_barrier_eV": {"r²SCAN": 0.2, "HSE06": -0.22, "DD-PBE0": -0.96, "HISS": -1.06, "HSE06, relaxed": -0.26}}}, "search": "12 relaxations at neighbouring places, 3 NEBs and 5 saddles, some of which may be the same", "hops": [{"hop": "O₂ moves to another place", "its_move_Å": 5.25, "saddles_on_the_way": 1, "film's_change": {"furthest_move": "O by 5.51 Å", "move_over_0.5_Å": "3 O", "bonds_made": "1 In–O"}, "saddle": {"its_unstable_mode_moves_most": "O", "bonds": ["O–O at 1.227 Å"], "its_anions": [{"atom": "O", "its_metals_(and_how_many_O_each_has)": "Zn at 2.14 Å (4 O)", "Bader_charge_e": -0.11, "spin": 0.83}, {"atom": "O", "its_metals_(and_how_many_O_each_has)": "In at 2.58 Å (5 O)", "Bader_charge_e": -0.04, "spin": 0.93}], "moving_O's_metals": "In at 2.58 Å (5 O)", "atoms_within_3.5_Å_of_the_moving_O_xyz": "O 0.00 0.00 0.00; O -0.69 -0.97 0.27; O -2.14 1.13 0.07; O 1.56 -1.84 0.52; Zn -1.63 -0.03 1.94; Zn -1.71 0.66 -1.80; In 1.21 -1.69 -1.52; O -0.04 -0.18 -2.61; O -0.01 0.64 2.71; O 2.48 0.01 -1.53; Zn 1.45 1.06 -2.79; O -2.48 -1.13 -1.93; In 2.69 -0.81 2.00; O 3.01 1.06 1.38", "imaginary_wavenumber_cm⁻¹": 117}, "end": {"it_is": "a triplet O₂ molecule", "bonds": ["O–O at 1.212 Å"], "its_anions": [{"atom": "O", "its_metals_(and_how_many_O_each_has)": "none", "Bader_charge_e": -0.1, "spin": 0.86}, {"atom": "O", "its_metals_(and_how_many_O_each_has)": "none", "Bader_charge_e": -0.07, "spin": 0.92}]}, "end_over_the_start_eV": {"r²SCAN": 0.09, "HSE06": 0.06, "DD-PBE0": 0.06, "HISS": 0.12, "HSE06, relaxed": 0.08}, "barrier_eV": {"r²SCAN": 2.02, "HSE06": 2.0, "DD-PBE0": 1.98, "HISS": 1.94, "HSE06, relaxed": 2.01}, "barrier's_range_across_methods": {"eV": 0.08, "percent_of_their_mean": 4}, "zero-point_change_eV": 0.04, "rates": {"100 °C": {"prefactor_THz": 1.8, "log10_of_the_rate_per_second": {"r²SCAN": -15.0, "HSE06": -14.8, "DD-PBE0": -14.5, "HISS": -14.0, "HSE06, relaxed": -14.9}, "range_in_decades": 1.1}, "250 °C": {"prefactor_THz": 2.2, "log10_of_the_rate_per_second": {"r²SCAN": -7.1, "HSE06": -6.9, "DD-PBE0": -6.7, "HISS": -6.3, "HSE06, relaxed": -7.0}, "range_in_decades": 0.8}, "400 °C": {"prefactor_THz": 2.4, "log10_of_the_rate_per_second": {"r²SCAN": -2.7, "HSE06": -2.6, "DD-PBE0": -2.4, "HISS": -2.1, "HSE06, relaxed": -2.7}, "range_in_decades": 0.6}}}], "notes": ["In r²SCAN, HSE06, DD-PBE0, HISS and relaxed HSE06, another charge's lowest form lies under the top of every hop that was found, so it may sooner change its charge in a film that has free electrons. Doing so in place may take more."]}], "note_on_the_runs": "A run of rough relaxations has up to four, with the time of all and the steps of the longest.", "run_times": ["rough r²SCAN relaxations of a search, in our DFT code, 3 runs (170 atoms): 1,311 to 2,626 s each on 8 vCPUs (Intel Xeon).", "rough r²SCAN bands, with their saddles and descents, in our DFT code, 3 runs (170 atoms): 1,861 to 13,246 s each on 8 vCPUs (AMD EPYC, Intel Xeon).", "r²SCAN saddle search and single point, in our DFT code (170 atoms): 2,134 s on 16 vCPUs (Intel Xeon).", "single points in HSE06, DD-PBE0, HISS, with the search for lower states, in our DFT code, 2 runs (170 atoms): 206 to 278 s each on one H100.", "HSE06 saddle search and single point, in our DFT code (170 atoms): 82 s on one H100.", "r²SCAN relaxation and single point, in our DFT code (170 atoms): 1,646 s on 16 vCPUs (Intel Xeon).", "HSE06 relaxation and single point, in our DFT code (170 atoms): 55 s on one H100.", "the whole cell's rough r²SCAN force constants, by finite differences, in our DFT code, 2 runs (170 atoms): 311 to 352 s each on one H100."]}